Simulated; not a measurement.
{"reaction": "SiH2Cl2 + (CH3)3CNH2 → SiHCl2NHC(CH3)3 + H2", "what": "Protolysis in the gas: the (CH3)3CNH of (CH3)3CNH2 takes the place of H on Si, and that leaves with its H.", "about": "One reaction of two uncharged molecules in the gas. The first is a precursor for atomic layer or chemical vapour deposition, a fragment of one or the product of its earlier exchanges, and the other a co-reactant, etchant, by-product or radical that it may meet. Such reactions run where doses overlap, and are only analogues of those on a surface. The reaction was listed by rule, so the same pair may react faster in another way, and its molecules may never have been made. Each is taken as a monomer, though some, such as BH3 and many of Al's, dimerise. Formulas show which atoms are joined, and no multiple bonds.", "method": {"program": "PySCF 2.15.1, in Gaussian basis sets with density fitting. Elements beyond Kr have scalar-relativistic core potentials, and lighter ones no relativity.", "search": "The learned potential OrbMol-v2 searched each molecule's shapes, conformers and spins. It sought the path from random guesses with the bonds half made, and by drawing the free molecules together, and followed each saddle down on both sides. Isomers of one complex are taken to interconvert freely.", "structures": "The lowest few forms of each molecule and the lowest path's saddles were relaxed in ωB97X-D3(BJ), in def2-TZVP with def2-SVP on C and H. So were that path's intermediates, and the reactants' complex and the deepest one where the potential binds them by over 34 kJ/mol, in one whole spin. That functional also gave the harmonic vibrations (by finite differences), the dipoles, the Mayer bond orders and the Hirshfeld charges, whose free atoms are spherical, spin-restricted Hartree–Fock ones.", "energies": "Single points on those structures in def2-TZVPD, with no counterpoise correction. ωB97M-V is the main method, and each molecule has the spin that is lowest in it. Open shells are unrestricted, and so is a singlet saddle, pair's complex or molecule with a partly filled d shell, where ωB97X-D3(BJ) finds that lower. Those states were tested for stability only in that functional, from which the others start. The d⁰ molecules of Cr, Ru and Os were tested too, unless a doubt says otherwise, but are taken as open shells only where all four functionals prefer that by 8 kJ/mol or more, since exact exchange favours it. Other singlet molecules are restricted and untested. r²SCAN has no exact exchange, and usually puts barriers too low. Spin–orbit coupling is left out, but for the levels of free O, OH and halogen atoms, which are from separate first-order PBE0 runs in our DFT code.", "CCSD(T)": "On restricted Hartree–Fock orbitals with a frozen core, in def2-TZVPP, plus MP2's change on going to def2-QZVPP. It isn't extrapolated to a complete basis. Transition metals' outer s and p shells, and the d shells of Ga to Br and In to I, are correlated in these valence bases with no counterpoise correction, which overbinds their saddles and complexes (by up to 26 kJ/mol, or 39%, in a few tests in MP2).", "thermal_terms": "Ideal gases at 1 bar, of rigid rotors with unscaled harmonic vibrations, each in one conformer. The entropy of modes under about 100 cm⁻¹ is damped by Grimme's formula. All the methods share these terms.", "rates": "Transition-state theory from the free reactants over each saddle, with Eckart's tunnelling. That is in series with their meeting, as hard spheres 5 Å across, and with the products' parting, by detailed balance with such a meeting (or for a single product, with its falling apart at kT/h). They're forward rates, in the limit of high pressure, with any complex in a steady state. An error of 10 kJ/mol changes one eightfold at 300 °C. The shared entropies' error can be tenfold too, and isn't in the spread."}, "known_errors": ["Against measurements on small molecules, ωB97M-V missed three of our five marks. Its reaction enthalpies are off by 7 kJ/mol on average (8%) in 27 cases with no transition metal, which passed, and by 20 (24%) in 14 with one, which missed. Its 16 rates of abstraction are off threefold on average, which passed. Its 12 other rates are off twentyfold, and their changes between like cases by 106%, which missed. The worst are its only two of transition metals: Ti(NMe2)4 with NH3 is ten million times too slow, for no known reason, and Fe(CO)4 with H2, which changes spin, 20,000 times too fast. Its 20 activation energies are off by 7 kJ/mol (42%), which missed. In that order CCSD(T), which lacks that Ti case, is off by 6%, 16%, elevenfold, eightfold and 21%. Four more cases have no calculated rate. Nearly all the rates are of silanes and germanes, and none is of Mo, W, Ru, Rh or Ir, nor of an exchange between centres, a silylation, an addition to an oxo or a transfer of O.", "In 47 random cases with a rate, most of them small, a separate search from other random starts gave one over ten times higher in 1 (2%), by 300,000 times, and over ten times lower in 2.", "DFT refines only the potential's lowest saddle for a stage, unless that fails. "], "molecules": {"SiH2Cl2": {"spin": "singlet", "reacting_bonds": ["Si–H 1.47 Å, order 0.94"], "charges_e": ["Si +0.35"], "dipole_D": 1.23, "symmetry_number": 2}, "(CH3)3CNH2": {"spin": "singlet", "reacting_bonds": ["H–N 1.02 Å, order 0.99"], "dipole_D": 1.29, "symmetry_number": 1}, "SiHCl2NHC(CH3)3": {"spin": "singlet", "reacting_bonds": ["Si–N 1.69 Å, order 1.25"], "charges_e": ["Si +0.37"], "dipole_D": 2.89, "symmetry_number": 1}, "H2": {"spin": "singlet", "reacting_bonds": ["H–H 0.76 Å, order 1.00"], "dipole_D": 0.0, "symmetry_number": 2}}, "reaction_enthalpy_at_298_K_kJ_mol": {"ωB97M-V": -67.8, "PW6B95-D3(BJ)": -67.6, "PBE0-D3(BJ)": -63.7, "r²SCAN-D4": -69.2, "CCSD(T)": -65.8, "range": "5.5 kJ/mol, 8% of their mean size", "signs": "agree"}, "of_which_zero_point_kJ_mol": -19.2, "reaction_entropy_at_298_K_J_mol_K": -50.9, "ωB97M-V_reaction_free_energy_at_1_bar_kJ_mol": {"100 °C": -48.3, "200 °C": -42.9, "300 °C": -37.8, "400 °C": -32.8}, "paths": [{"whole_spin": "singlet", "tries": 176, "path": "The lowest found. A lower one may exist.", "stages": [{"saddle_between": "the reactants' complex and the products' complex, by descents on the potential, whose saddle is like this one", "imaginary_mode_cm-1": "1511i", "enthalpy_over_the_free_reactants_at_298_K_kJ_mol": {"ωB97M-V": 128.8, "PW6B95-D3(BJ)": 126.8, "PBE0-D3(BJ)": 113.8, "r²SCAN-D4": 113.7, "CCSD(T)": 138.4, "range": "24.7 kJ/mol, 20% of their mean size", "signs": "agree"}, "of_which_zero_point_kJ_mol": -7.0, "entropy_at_298_K_J_mol_K": -175.7, "parting": ["Si–H 1.83 Å, order 0.51", "H–N 1.26 Å, order 0.40"], "forming": ["Si–N 1.83 Å, order 0.81", "H–H 1.09 Å, order 0.44"], "other_bonds_between_the_two": ["Si–H 1.86 Å, order 0.22"], "charge_on_the_first_reactants_atoms_e": -0.2, "structure_Å": "Cl 0.00 0.00 0.00; Si 1.32 -0.32 -1.54; H 0.99 -1.08 -2.75; H 1.59 -1.98 -0.81; Cl 1.23 1.61 -2.42; C 4.04 -0.66 -3.15; H 3.28 -0.06 -3.67; H 3.71 -1.71 -3.12; H 4.97 -0.62 -3.74; C 4.30 -0.14 -1.73; C 5.40 -0.96 -1.05; H 6.35 -0.84 -1.58; H 5.14 -2.03 -1.04; H 5.55 -0.62 -0.01; C 4.68 1.35 -1.76; H 5.61 1.48 -2.34; H 4.86 1.72 -0.74; H 3.90 1.95 -2.22; N 3.05 -0.32 -0.93; H 2.55 -1.46 -0.71; H 3.11 0.17 -0.04"}]}], "rates": {"°C": [100, 200, 300, 400], "log10_rate_constant_cm3_per_molecule_and_s": {"ωB97M-V": [-32.8, -29.3, -26.9, -25.1], "PW6B95-D3(BJ)": [-32.6, -29.1, -26.7, -25.0], "PBE0-D3(BJ)": [-30.7, -27.7, -25.5, -24.0], "r²SCAN-D4": [-30.7, -27.6, -25.5, -24.0], "CCSD(T)": [-34.2, -30.4, -27.8, -25.9], "range": [3.5, 2.8, 2.3, 1.9]}, "ωB97M-V_log10_chance_per_collision": [-23.4, -19.9, -17.5, -15.8], "ωB97M-V_limited_at_300_°C_by": "a saddle", "ωB97M-V_tunnelling_factor_at_the_highest_saddle": [7.3, 2.9, 2.0, 1.6]}, "run_times": ["search over shapes, conformers and spins, with the learned potential OrbMol-v2, 4 runs (2 to 19 atoms): 12 to 70 s each on 4 vCPUs (AMD EPYC, Intel Xeon).", "ωB97X-D3(BJ) relaxations and vibrations, and single points in four functionals, in PySCF, 3 runs (2 to 16 atoms): 8 to 340 s each on 4 vCPUs (AMD EPYC).", "ωB97X-D3(BJ) relaxations and vibrations, and single points in four functionals, in PySCF (19 atoms): 1,525 s on 8 vCPUs (AMD EPYC).", "search for a reaction's path, with the learned potential OrbMol-v2, 2 runs (21 atoms): 575 to 649 s each on 16 vCPUs (AMD EPYC).", "ωB97X-D3(BJ) saddle search and vibrations, and single points in four functionals, in PySCF (21 atoms): 953 s on 8 vCPUs (AMD EPYC).", "CCSD(T) in a triple-zeta basis, and MP2 in that and a quadruple-zeta one, in PySCF, 2 runs (19 to 21 atoms): 2,420 to 4,833 s each on 32 vCPUs (AMD EPYC, Intel Xeon).", "CCSD(T) in a triple-zeta basis, and MP2 in that and a quadruple-zeta one, in PySCF, 2 runs (2 to 5 atoms): 4 to 63 s each on 4 vCPUs (AMD EPYC).", "CCSD(T) in a triple-zeta basis, and MP2 in that and a quadruple-zeta one, in PySCF (16 atoms): 439 s on 16 vCPUs (AMD EPYC)."]}